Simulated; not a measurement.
{"material": "Fd-3m Ge(100) on F-43m CdSe(100)", "family": "junctions of semiconductors and insulators", "design": {"substrate": "CdSe F-43m", "film": "Ge", "fit": 1}, "method": "One abrupt interface between two stoichiometric slabs in vacuum, at 0 K, with the film strained to the substrate. Indices are on the axes of each space group's standard setting. Each crystal was relaxed beforehand in r²SCAN+rVV10 in VASP. The learned potential PET-MAD ranked its faces and endings, and with D3 chose the arrangement, and but for magnetic metals and some other magnets set the film's thinning and inner displacements and each slab's far face, which DFT holds as they are. r²SCAN+rVV10 in our DFT code (PAW, 480 eV, dipole correction) relaxed up to 6 Å on each side of the interface, and the same atoms of each slab alone, for up to three pairs of endings. The values are those of the pair with the highest work of separation less the cost of its two cuts, which is the potential's less what the bare slabs gain in DFT. Band edges are those of the unstrained bulk crystals in HSE06, plus any spin–orbit shift from r²SCAN in VASP, lined up by the atoms' potentials in each slab's middle, and followed to the interface along any field there.", "check_against_measurements": {"summary": "The valence offsets were compared with published measurements on 103 pairs, whatever face was measured, and the conduction offsets on 40, many of them derived from measured gaps. They were 0.91 and 0.93 eV off (root mean square). Half of the valence offsets were within 0.38 eV, but 19 missed by over 1 eV, and the worst by 3.9 eV. Sorted afterwards, those with a face that is said to be made neutral by a partly filled plane, or with a warning of a field, did no better than predicting no change, and those with a gap of over 6 eV were about 1.2 eV off. The work and the dipole are unchecked. About a fifth of the library was added after this comparison: most of its magnets, ordered alloys and semimetals, every crystal of over 24 atoms, and those with Pr, Nd or a noble gas.", "properties": {"valence offset": {"bar": "missed, with a mean error in a change of 0.92 eV, against a bar of 0.35 and 1.76 for predicting no change", "least_change_taken_as_resolved": "0.95 eV"}, "conduction offset": {"bar": "missed, with a mean error in a change of 0.70 eV, against a bar of 0.35 and 1.42 for predicting no change", "least_change_taken_as_resolved": "0.95 eV"}}}, "known_limit": "Our DFT code often warns that a k-mesh, which is shifted off Γ, lacks the crystal's symmetry. For 107 bulk crystals with that warning, the HSE06 gaps were within 0.1 eV of VASP's. Its effect on the slabs is untested.", "warnings": ["Nothing tests how far the two crystals would react in time, or whether this interface could be grown. Other faces, endings or oxygen contents can give very different values."], "caution": "Some of these results are doubtful; see the notes after them.", "substrate": {"formula": "CdSe", "space_group": "F-43m", "lattice_lengths_A": [6.111, 6.111, 6.111], "face": "(100)", "cells_in_the_ending": 2, "outer_planes_before_relaxing": "Se, Cd₂ at 1.5 Å", "on_the_relaxed_bare_face": "each element's outermost atom lies at a depth of 0.0 Å for Se and 1.9 Å for Cd", "hse06_gap_eV": 1.39, "r2scan_rvv10_gap_without_spin_orbit_coupling_eV": 1.01, "spin_orbit_coupling_included": true, "bare_ionisation_energy_eV": 7.09, "bare_electron_affinity_eV": 5.7}, "film": {"formula": "Ge", "space_group": "Fd-3m", "lattice_lengths_A": [5.658, 5.658, 5.658], "face": "(100)", "cells_in_the_ending": 1, "outer_planes_before_relaxing": "Ge, Ge at 1.4 Å, Ge at 2.8 Å", "note": "The lattice lengths are the unstrained crystal's, and the bare levels the strained film's.", "hse06_gap_eV": 0.67, "r2scan_rvv10_gap_without_spin_orbit_coupling_eV": 0.44, "spin_orbit_coupling_included": true, "bare_ionisation_energy_eV": 4.47, "bare_electron_affinity_eV": 3.8}, "fit": "5 cells of Ge(100) on 4 of CdSe(100), with [031] along [01-1], in 74.7 Å² and 154 atoms; the film is strained by −3.4% and −3.4% in the plane and +3.1% along its normal", "values": {"valence_offset_eV": 1.56, "conduction_offset_eV": 0.84, "work_of_separation_J_per_m2": 1.39, "shortest_distance_across_A": 2.37, "interface_dipole_eV": -1.06, "alignment": "a broken gap (type III), with the lower conduction edge in CdSe and the higher valence edge in Ge"}, "standard_errors": {"valence_offset_eV": 0.2, "conduction_offset_eV": 0.2, "interface_dipole_eV": 0.2}, "definitions": {"valence_offset_eV": "The film's valence edge less the substrate's.", "conduction_offset_eV": "The film's conduction edge less the substrate's.", "work_of_separation_J_per_m2": "The energy to part the interface into two relaxed slabs, with the film still strained.", "shortest_distance_across_A": "The shortest distance between an atom of the substrate and one of the film.", "interface_dipole_eV": "How far joining raises the film's levels against the substrate's, from where a common vacuum level puts them.", "standard_errors": "Rough allowances for tied endings, a field in a slab, charge in r²SCAN's bands or a semimetal's gap on the k-mesh. They aren't statistical, and leave out the method's own error."}, "search": ["the learned potential PET-MAD, with D3's dispersion, relaxed 32 placings of 2 pairs of endings, and has a work of separation of 1.35 J/m² for this one", "CdSe(100) is made neutral by a partly filled outer plane, and ends, before relaxing and in 2 cells of its face, in Se, Cd₂ at 1.5 Å", "Ge ends, before relaxing and in one cell of its face, in Ge, Ge at 1.4 Å, Ge at 2.8 Å", "the far face of Ge, away from the interface, is capped with hydrogen, which the count of atoms includes"], "other_endings": ["in the same DFT with CdSe ending in Cd, Se₂ at 1.5 Å, which ranks 0.23 J/m² behind: valence offset +1.69 eV, conduction offset +0.97 eV, dipole +0.34 eV and work of separation 0.87 J/m², with a bare ionisation energy of 5.83 eV for CdSe and Ge–Cd nearest across (its joined cell's furthest atom, of Cd, moved 1.21 Å; less sure, for charge in r²SCAN's own bands, states deep in a bare slab's gap, a rearranged joined cell and a rearranged bare slab)"], "bonding": "shortest distance across 2.37 Å (Ge–Se, the film's atom first); contacts within 1.17 times their covalent radii and 0.7 Å of both atoms' shortest: Ge–Se 4.0 per nm² at 2.37–2.60 Å, Ge–Cd 4.0 per nm² at 2.57–2.84 Å", "structure": {"cell_A": [[0.0, 8.642, 0.0], [-8.642, 0.0, 0.0], [0.0, 0.0, 64.0]], "symbols": "Se Cd Cd Se Se Cd Cd Se Se Cd Cd Se Se Cd Cd Se Se Cd Cd Se Se Cd Cd Se Se Cd Cd Se Se Cd Cd Se Se Cd Cd Se Se Cd Cd Se Se Cd Cd Se Se Cd Cd Se Se Cd Cd Se Se Cd Cd Se Se Cd Cd Se Se Cd Cd Se Ge Ge Ge Ge Ge Ge Ge Ge Ge Ge Ge Ge Ge Ge Ge Ge H H Ge Ge Ge Ge Ge Ge Ge Ge Ge Ge Ge Ge Ge Ge Ge Ge H H Ge Ge Ge Ge Ge Ge Ge Ge Ge Ge Ge Ge Ge Ge Ge Ge H H Ge Ge Ge Ge Ge Ge Ge Ge Ge Ge Ge Ge Ge Ge Ge Ge H H Ge Ge Ge Ge Ge Ge Ge Ge Ge Ge Ge Ge Ge Ge Ge Ge H H", "substrate_atoms": 64, "positions_from_the_learned_potential_A": [[-6.5, 4.31, 7.69], [-2.17, 7.0, 9.57], [-2.16, 1.64, 9.56], [-0.01, 2.16, 11.03], [-0.0, 6.48, 11.02], [-4.3, 4.32, 12.57], [-0.02, 4.33, 12.57], [-6.48, 4.32, 14.09], [-2.16, 4.32, 14.09], [-6.48, 2.16, 15.62], [-2.16, 2.16, 15.62], [-0.0, 2.16, 17.14], [0.0, 6.48, 17.14], [-0.0, 0.0, 18.67], [0.0, 4.32, 18.67], [-6.48, 4.32, 20.2], [-2.16, 4.32, 20.2], [-2.16, 6.48, 21.73], [-2.16, 2.16, 21.73], [0.0, 2.16, 23.25], [0.0, 6.48, 23.25], [-0.0, 0.0, 24.78], [0.0, 4.32, 24.78], [-6.48, 4.32, 26.31], [-2.16, 4.32, 26.31], [-6.43, 2.14, 27.85], [-6.41, 6.5, 27.81], [-8.64, 2.01, 29.37], [-0.05, 6.5, 29.18], [-8.58, 8.43, 30.9], [-0.09, 4.29, 30.63], [-2.23, 4.25, 32.26], [-2.18, 8.63, 7.69], [-6.49, 2.68, 9.57], [-6.48, 5.97, 9.56], [-4.33, 6.48, 11.03], [-4.32, 2.16, 11.02], [-8.62, 0.0, 12.57], [-4.34, 0.01, 12.57], [-2.16, 0.0, 14.09], [-6.48, 8.64, 14.09], [-2.16, 6.48, 15.62], [-6.48, 6.48, 15.62], [-4.32, 6.48, 17.14], [-4.32, 2.16, 17.14], [-4.32, 4.32, 18.67], [-4.32, 0.0, 18.67], [-2.16, 0.0, 20.2], [-6.48, 0.0, 20.2], [-6.48, 2.16, 21.73], [-6.48, 6.48, 21.73], [-4.32, 6.48, 23.25], [-4.32, 2.16, 23.25], [-4.32, 4.32, 24.78], [-4.32, 0.0, 24.78], [-2.16, 0.0, 26.31], [-6.48, 0.0, 26.31], [-2.28, 6.5, 27.76], [-2.2, 2.15, 27.84], [-4.31, 6.66, 29.43], [-4.3, 1.91, 29.45], [-4.43, 4.25, 30.55], [-4.31, 8.48, 31.51], [-6.58, 5.16, 31.84], [-5.76, 2.84, 55.34], [-7.48, 1.97, 53.92], [-6.62, 0.24, 52.47], [-4.9, 1.11, 51.02], [-5.76, 2.84, 49.56], [-4.04, 3.7, 48.1], [-3.17, 1.97, 46.64], [-4.9, 1.11, 45.18], [-5.76, 2.84, 43.72], [-7.49, 1.97, 42.27], [-6.63, 0.24, 40.81], [-4.9, 1.11, 39.35], [-5.73, 2.85, 37.92], [-7.49, 1.95, 36.55], [-6.71, 0.34, 34.89], [-5.11, 1.53, 33.48], [-5.24, 1.8, 56.31], [-6.3, 3.9, 56.29], [-2.3, 4.57, 55.34], [-4.03, 3.7, 53.92], [-3.17, 1.97, 52.47], [-1.44, 2.84, 51.02], [-2.31, 4.56, 49.56], [-0.58, 5.43, 48.1], [-8.36, 3.7, 46.64], [-1.44, 2.84, 45.18], [-2.31, 4.56, 43.72], [-4.04, 3.7, 42.27], [-3.17, 1.97, 40.81], [-1.44, 2.84, 39.35], [-2.2, 4.61, 37.89], [-3.95, 3.75, 36.52], [-3.28, 1.93, 35.08], [-1.28, 2.38, 33.8], [-1.78, 3.53, 56.31], [-2.84, 5.63, 56.29], [-4.03, 8.03, 55.34], [-5.76, 7.16, 53.92], [-4.89, 5.43, 52.47], [-3.17, 6.29, 51.02], [-4.04, 8.02, 49.56], [-2.31, 0.24, 48.1], [-1.44, 7.16, 46.64], [-3.17, 6.29, 45.18], [-4.04, 8.02, 43.72], [-5.76, 7.16, 42.27], [-4.9, 5.43, 40.81], [-3.17, 6.29, 39.35], [-4.11, 7.98, 37.87], [-5.81, 7.15, 36.29], [-4.76, 5.39, 34.94], [-3.21, 6.41, 33.28], [-3.51, 6.99, 56.31], [-4.57, 0.44, 56.29], [-0.57, 1.12, 55.34], [-2.3, 0.24, 53.92], [-1.44, 7.16, 52.47], [-8.35, 8.02, 51.02], [-0.58, 1.11, 49.56], [-7.49, 1.97, 48.1], [-6.63, 0.24, 46.64], [-8.36, 8.02, 45.18], [-0.58, 1.11, 43.72], [-2.31, 0.24, 42.27], [-1.44, 7.16, 40.81], [-8.36, 8.02, 39.35], [-0.63, 1.08, 37.91], [-2.37, 0.17, 36.45], [-1.47, 7.23, 34.81], [-0.06, 0.09, 33.44], [-0.05, 0.07, 56.31], [-1.11, 2.17, 56.29], [-7.49, 6.3, 55.34], [-0.57, 5.43, 53.92], [-8.35, 3.7, 52.47], [-6.63, 4.57, 51.02], [-7.49, 6.29, 49.56], [-5.76, 7.16, 48.1], [-4.9, 5.43, 46.64], [-6.63, 4.56, 45.18], [-7.49, 6.29, 43.72], [-0.58, 5.43, 42.27], [-8.36, 3.7, 40.81], [-6.63, 4.56, 39.35], [-7.47, 6.31, 37.85], [-0.54, 5.52, 36.33], [-8.3, 3.66, 35.06], [-6.23, 3.83, 33.75], [-6.97, 5.26, 56.31], [-8.03, 7.36, 56.29]], "relaxed_positions_A": [[-6.5, 4.31, 7.69], [-2.17, 7.0, 9.57], [-2.16, 1.64, 9.56], [-0.01, 2.16, 11.03], [-0.0, 6.48, 11.02], [-4.3, 4.32, 12.57], [-0.02, 4.33, 12.57], [-6.48, 4.32, 14.09], [-2.16, 4.32, 14.09], [-6.48, 2.16, 15.62], [-2.16, 2.16, 15.62], [0.0, 2.16, 17.14], [0.0, 6.48, 17.14], [0.0, 0.0, 18.67], [0.0, 4.32, 18.67], [-6.48, 4.32, 20.2], [-2.16, 4.32, 20.2], [-2.16, 6.48, 21.73], [-2.16, 2.16, 21.73], [0.0, 2.16, 23.25], [0.0, 6.48, 23.25], [0.0, 0.0, 24.78], [0.0, 4.32, 24.78], [-6.48, 4.32, 26.31], [-2.16, 4.32, 26.31], [-6.42, 2.14, 27.87], [-6.4, 6.5, 27.82], [-8.64, 2.03, 29.37], [-0.05, 6.53, 29.18], [-8.58, 8.46, 30.93], [-0.07, 4.31, 30.63], [-2.21, 4.23, 32.26], [-2.18, 8.63, 7.69], [-6.49, 2.68, 9.57], [-6.48, 5.97, 9.56], [-4.33, 6.48, 11.03], [-4.32, 2.16, 11.02], [-8.62, 0.0, 12.57], [-4.34, 0.01, 12.57], [-2.16, 0.0, 14.09], [-6.48, 8.64, 14.09], [-2.16, 6.48, 15.62], [-6.48, 6.48, 15.62], [-4.32, 6.48, 17.14], [-4.32, 2.16, 17.14], [-4.32, 4.32, 18.67], [-4.32, 0.0, 18.67], [-2.16, 0.0, 20.2], [-6.48, 0.0, 20.2], [-6.48, 2.16, 21.73], [-6.48, 6.48, 21.73], [-4.32, 6.48, 23.25], [-4.32, 2.16, 23.25], [-4.32, 4.32, 24.78], [-4.32, 0.0, 24.78], [-2.16, 0.0, 26.31], [-6.48, 0.0, 26.31], [-2.26, 6.5, 27.77], [-2.23, 2.14, 27.87], [-4.29, 6.64, 29.41], [-4.31, 1.88, 29.47], [-4.41, 4.23, 30.54], [-4.3, 8.33, 31.62], [-6.55, 5.16, 31.83], [-5.76, 2.84, 55.32], [-7.49, 1.97, 53.9], [-6.62, 0.24, 52.45], [-4.9, 1.11, 50.99], [-5.77, 2.84, 49.54], [-4.04, 3.7, 48.08], [-3.17, 1.97, 46.62], [-4.9, 1.11, 45.16], [-5.77, 2.84, 43.7], [-7.49, 1.97, 42.24], [-6.63, 0.24, 40.78], [-4.9, 1.11, 39.33], [-5.73, 2.85, 37.91], [-7.5, 1.95, 36.55], [-6.72, 0.35, 34.91], [-5.12, 1.5, 33.48], [-5.24, 1.8, 56.29], [-6.3, 3.9, 56.26], [-2.3, 4.57, 55.32], [-4.03, 3.7, 53.9], [-3.17, 1.97, 52.45], [-1.44, 2.84, 50.99], [-2.31, 4.56, 49.54], [-0.58, 5.43, 48.08], [-8.36, 3.7, 46.62], [-1.44, 2.84, 45.16], [-2.31, 4.56, 43.7], [-4.04, 3.7, 42.24], [-3.17, 1.97, 40.78], [-1.44, 2.84, 39.33], [-2.21, 4.61, 37.88], [-3.95, 3.74, 36.53], [-3.3, 1.93, 35.08], [-1.29, 2.39, 33.85], [-1.78, 3.53, 56.29], [-2.84, 5.63, 56.26], [-4.03, 8.03, 55.32], [-5.76, 7.16, 53.9], [-4.9, 5.43, 52.45], [-3.17, 6.29, 50.99], [-4.04, 8.02, 49.54], [-2.31, 0.24, 48.08], [-1.44, 7.16, 46.62], [-3.17, 6.29, 45.16], [-4.04, 8.02, 43.7], [-5.77, 7.16, 42.24], [-4.9, 5.43, 40.78], [-3.17, 6.29, 39.33], [-4.13, 7.97, 37.86], [-5.82, 7.14, 36.28], [-4.78, 5.36, 34.96], [-3.2, 6.38, 33.36], [-3.51, 6.98, 56.29], [-4.57, 0.44, 56.26], [-0.57, 1.12, 55.32], [-2.3, 0.24, 53.9], [-1.44, 7.15, 52.45], [-8.36, 8.02, 50.99], [-0.58, 1.11, 49.54], [-7.49, 1.97, 48.08], [-6.63, 0.24, 46.62], [-8.36, 8.02, 45.16], [-0.58, 1.11, 43.7], [-2.31, 0.24, 42.24], [-1.44, 7.16, 40.78], [-8.36, 8.02, 39.33], [-0.64, 1.07, 37.89], [-2.39, 0.17, 36.45], [-1.47, 7.24, 34.85], [-0.08, 0.1, 33.47], [-0.06, 0.07, 56.29], [-1.11, 2.17, 56.26], [-7.49, 6.3, 55.32], [-0.57, 5.43, 53.9], [-8.35, 3.7, 52.45], [-6.63, 4.56, 50.99], [-7.49, 6.29, 49.54], [-5.77, 7.16, 48.08], [-4.9, 5.43, 46.62], [-6.63, 4.56, 45.16], [-7.49, 6.29, 43.7], [-0.58, 5.43, 42.24], [-8.36, 3.7, 40.78], [-6.63, 4.56, 39.33], [-7.47, 6.31, 37.85], [-0.53, 5.52, 36.34], [-8.28, 3.67, 35.05], [-6.23, 3.81, 33.75], [-6.97, 5.26, 56.29], [-8.03, 7.35, 56.26]], "largest_force_eV_per_A": 0.015}, "notes_on_the_results": {"warnings": ["CdSe's bare levels, and so the dipole, are those of its partly filled plane, and may be far from a real surface's. So may the line-up, where the crystals hardly bond.", "Alone, the slab of Ge has states deep in its gap, as a face that isn't fully reconstructed does. Its bare levels, the dipole and the work may therefore be far from a real surface's, and so may the line-up where the crystals hardly bond.", "In r²SCAN's narrower gaps the two crystals' bands overlap, so charge that passes between them may make the offsets too small.", "The joined cell has rearranged, moving an atom of Se in CdSe by 3.5 Å, and another search could end elsewhere.", "Alone, the slab of Ge has rearranged, moving an atom of Ge by 1.2 Å, much as in the joined cell. Its bare levels are that slab's, and the work is measured against it."]}, "run_times": ["structure search with the learned potential PET-MAD and D3 (154 atoms): 295 s on 16 vCPUs (AMD EPYC).", "r²SCAN+rVV10 potentials and edges of a bulk crystal in our DFT code, 2 runs (2 atoms): 3 to 6 s each on 16 vCPUs (AMD EPYC, Intel Xeon).", "HSE06 band edges of a bulk crystal in our DFT code, 2 runs (2 atoms): 4 to 11 s each on 16 vCPUs (AMD EPYC, Intel Xeon).", "r²SCAN+rVV10 relaxation of a slab in our DFT code, 5 runs (64 to 154 atoms): 101 to 720 s each on 16 vCPUs (AMD EPYC, Intel Xeon).", "r²SCAN+rVV10 single point of a slab in our DFT code, 2 runs (154 atoms): 346 to 531 s each on 60 vCPUs (AMD EPYC, Intel Xeon).", "r²SCAN+rVV10 single point of a slab in our DFT code, 3 runs (64 to 90 atoms): 86 to 218 s each on 16 vCPUs (AMD EPYC, Intel Xeon)."]}